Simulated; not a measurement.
{"material": "P6/mmm YCu₅(10-10) on Pm-3m BaZrO₃(100)", "family": "metals on semiconductors and insulators", "design": {"substrate": "BaZrO3", "film": "YCu5", "fit": 1}, "method": "One abrupt interface between two stoichiometric slabs in vacuum, at 0 K, with the film strained to the substrate. Indices are on the axes of each space group's standard setting. Each crystal was relaxed beforehand in r²SCAN+rVV10 in VASP. The learned potential PET-MAD ranked its faces and endings, and with D3 chose the arrangement, and but for magnetic metals and some other magnets set the film's thinning and inner displacements and each slab's far face, which DFT holds as they are. r²SCAN+rVV10 in our DFT code (PAW, 480 eV, dipole correction) relaxed up to 6 Å on each side of the interface, and the same atoms of each slab alone, for up to three pairs of endings. The values are those of the pair with the highest work of separation less the cost of its two cuts, which is the potential's less what the bare slabs gain in DFT. Band edges are those of the unstrained bulk crystals in HSE06, plus any spin–orbit shift from r²SCAN in VASP, lined up by the atoms' potentials in each slab's middle, and followed to the interface along any field there.", "check_against_measurements": {"summary": "The barriers were compared with published measurements on 249 pairs, whatever face was measured and with a pair's two barriers related by its measured gap, and were 0.45 eV off for electrons and 0.53 for holes (root mean square), with the largest misses on wide gaps. Their differences between two substrates under one metal beat predicting none, though for electrons only narrowly without the gaps of over 5 eV, but those between two metals on one substrate didn't: they were 0.44 eV off against 0.38, though 70% of those measured at 0.2 eV or more had the right sign. The works were compared with those of 62 pairs, mostly from liquid drops on ceramics or glass and then raised by 28% (the median by which the solid metals' calculated surface energies exceed their liquids' measured surface tensions), and were 0.76 J/m² too high on average, most of all on nitrides, SiC and diamond, and their differences were worse than predicting none (1.04 against 0.54 J/m²). The dipole is unchecked. Where two metals' barriers were calculated to differ by 0.65 eV or more, the measured difference was typically a third of that, so a ranking of metals is the calculation's, and may not hold in real contacts. The 25 electron barriers that were calculated at 0.6 eV or less, with 1.5 eV or more for holes, were 0.5 eV too low on average. About a fifth of the library was added after this comparison: most of its magnets, ordered alloys and semimetals, every crystal of over 24 atoms, and those with Pr, Nd or a noble gas. Eleven electron barriers with those metals, seven of them Cr's, were then 0.77 eV off, or 0.43 without Cr on BN, which was 2.2 eV too low. Three more were stopped unfinished.", "properties": {"electron barrier": {"bar": "missed, with an error in a change of substrate of 0.63 eV, against a bar of 0.40 and 1.31 for predicting no change", "least_change_taken_as_resolved": "0.65 eV"}, "hole barrier": {"bar": "missed, with an error in a change of substrate of 0.80 eV, against a bar of 0.40 and 1.71 for predicting no change", "least_change_taken_as_resolved": "0.8 eV"}}, "failed": {"a barrier's change between two metals on one substrate": "an error of 0.44 eV, against a bar of 0.40 and 0.38 for predicting no change", "work of separation": "an error in a change of 1.04 J/m², against a bar of 0.45 and 0.54 for predicting no change"}}, "known_limit": "Against measurements of liquid metals on crystals with a gap, this method's works of separation did worse than predicting no change. They are those of ideal, clean faces, and can be many times the measured ones, above all on diamond, SiC and nitrides.", "warnings": ["Nothing tests how far the two crystals would react in time, or whether this interface could be grown. Other faces, endings or oxygen contents can give very different values."], "caution": "Some of these results are doubtful; see the notes after them.", "substrate": {"formula": "BaZrO3", "space_group": "Pm-3m", "lattice_lengths_A": [4.195, 4.195, 4.195], "face": "(100)", "cells_in_the_ending": 1, "outer_planes_before_relaxing": "ZrO₂, BaO at 2.1 Å", "on_the_relaxed_bare_face": "each element's outermost atom lies at a depth of 0.0 Å for O, 0.0 Å for Zr and 1.9 Å for Ba", "hse06_gap_eV": 4.68, "r2scan_rvv10_gap_without_spin_orbit_coupling_eV": 3.74, "spin_orbit_coupling_included": true, "bare_ionisation_energy_eV": 6.45, "bare_electron_affinity_eV": 1.77}, "film": {"formula": "YCu5", "space_group": "P6/mmm", "lattice_lengths_A": [4.995, 4.995, 4.01], "face": "(10-10)", "cells_in_the_ending": 1, "outer_planes_before_relaxing": "YCu, Cu at 1.4 Å, Cu₂ at 2.2 Å, Cu at 2.9 Å", "on_the_relaxed_bare_face": "each element's outermost atom lies at a depth of 0.0 Å for Cu and 0.1 Å for Y", "note": "The lattice lengths are the unstrained crystal's, and the bare levels the strained film's.", "bare_work_function_eV": 3.41}, "fit": "4 cells of YCu₅(10-10) on 5 of BaZrO₃(100), with [0001] along [010], in 88.0 Å² and 197 atoms; the film is strained by +5.0% and +4.6% in the plane and −3.9% along its normal", "values": {"electron_barrier_eV": 0.34, "hole_barrier_eV": 4.34, "work_of_separation_J_per_m2": 1.69, "shortest_distance_across_A": 2.07, "interface_dipole_eV": 1.3}, "standard_errors": {}, "definitions": {"electron_barrier_eV": "The substrate's conduction edge less the Fermi level.", "hole_barrier_eV": "The Fermi level less the substrate's valence edge.", "work_of_separation_J_per_m2": "The energy to part the interface into two relaxed slabs, with the film still strained.", "shortest_distance_across_A": "The shortest distance between an atom of the substrate and one of the film.", "interface_dipole_eV": "How far joining raises the film's levels against the substrate's, from where a common vacuum level puts them."}, "search": ["the learned potential PET-MAD, with D3's dispersion, relaxed 32 placings of 4 pairs of endings, and has a work of separation of 2.02 J/m² for this one", "BaZrO₃ ends, before relaxing and in one cell of its face, in ZrO₂, BaO at 2.1 Å", "YCu₅ ends, before relaxing and in one cell of its face, in YCu, Cu at 1.4 Å, Cu₂ at 2.2 Å, Cu at 2.9 Å"], "other_endings": ["in the same DFT with BaZrO₃ ending in BaO, ZrO₂ at 2.1 Å, which ranks 0.48 J/m² behind: electron barrier 0.31 eV, hole barrier 4.37 eV, dipole +2.92 eV and work of separation 1.22 J/m², with a bare ionisation energy of 4.86 eV for BaZrO₃ and Y–O nearest across (its joined cell's furthest atom, of Y, moved 0.95 Å)", "in the same DFT with YCu₅ ending in Cu, Cu₂ at 0.7 Å, Cu at 1.4 Å, YCu at 2.9 Å, which ranks 0.50 J/m² behind: electron barrier 1.45 eV, hole barrier 3.23 eV, dipole +1.15 eV and work of separation 1.20 J/m², with a bare work function of 4.37 eV for YCu₅ and Cu–O nearest across (its joined cell's furthest atom, of Cu, moved 0.37 Å)"], "bonding": "shortest distance across 2.07 Å (Cu–O, the film's atom first); contacts within 1.17 times their covalent radii and 0.7 Å of both atoms' shortest: Cu–O 1.1 per nm² at 2.07 Å, Y–O 12.5 per nm² at 2.33–2.77 Å, Cu–Zr 5.7 per nm² at 2.55–3.44 Å", "structure": {"cell_A": [[4.195, 0.0, 0.0], [0.0, 20.974, 0.0], [0.0, 0.0, 46.08]], "symbols": "Ba O Zr O O Ba O Zr O O Ba O Zr O O Ba O Zr O O Ba O Zr O O Ba O Zr O O Ba O Zr O O Ba O Zr O O Ba O Zr O O Ba O Zr O O Ba O Zr O O Ba O Zr O O Ba O Zr O O Ba O Zr O O Ba O Zr O O Ba O Zr O O Ba O Zr O O Ba O Zr O O Ba O Zr O O Ba O Zr O O Ba O Zr O O Ba O Zr O O Ba O Zr O O Ba O Zr O O Ba O Zr O O Cu Cu Cu Cu Y Cu Cu Cu Cu Cu Y Cu Cu Cu Cu Cu Y Cu Cu Cu Cu Cu Y Cu Cu Cu Cu Cu Y Cu Cu Cu Cu Cu Y Cu Cu Cu Cu Cu Y Cu Cu Cu Cu Cu Y Cu Cu Cu Cu Cu Y Cu Cu Cu Cu Cu Y Cu Cu Cu Cu Cu Y Cu Cu Cu Cu Cu Y Cu", "substrate_atoms": 125, "positions_from_the_learned_potential_A": [[0.01, 0.0, 7.24], [2.09, 2.09, 7.09], [2.1, 2.1, 9.13], [4.19, 2.09, 9.15], [2.1, 20.97, 9.15], [0.0, 20.97, 11.3], [2.1, 2.1, 11.28], [2.1, 2.1, 13.37], [0.0, 2.1, 13.37], [2.1, 0.0, 13.37], [0.0, 0.0, 15.47], [2.1, 2.1, 15.47], [2.1, 2.1, 17.56], [0.0, 2.1, 17.56], [2.1, 0.0, 17.56], [0.0, 0.0, 19.66], [2.1, 2.1, 19.66], [2.1, 2.12, 21.72], [0.0, 2.1, 21.78], [2.1, 20.97, 21.79], [0.0, 0.01, 23.72], [2.1, 2.24, 23.83], [2.1, 1.97, 25.9], [0.0, 1.98, 26.09], [2.1, 20.96, 25.33], [0.01, 4.2, 7.24], [2.09, 6.29, 7.09], [2.1, 6.29, 9.13], [4.19, 6.29, 9.15], [2.1, 4.19, 9.15], [0.0, 4.19, 11.3], [2.1, 6.29, 11.28], [2.1, 6.29, 13.37], [0.0, 6.29, 13.37], [2.1, 4.19, 13.37], [0.0, 4.19, 15.47], [2.1, 6.29, 15.47], [2.1, 6.29, 17.56], [0.0, 6.29, 17.56], [2.1, 4.19, 17.56], [0.0, 4.19, 19.66], [2.1, 6.29, 19.66], [2.1, 6.28, 21.74], [0.0, 6.3, 21.82], [2.1, 4.21, 21.75], [4.19, 4.17, 23.85], [2.1, 6.32, 23.93], [2.1, 6.18, 26.01], [0.0, 6.56, 26.01], [2.1, 4.16, 25.88], [0.01, 8.39, 7.24], [2.09, 10.48, 7.09], [2.1, 10.49, 9.13], [4.19, 10.48, 9.15], [2.1, 8.39, 9.15], [0.0, 8.39, 11.3], [2.1, 10.49, 11.28], [2.1, 10.49, 13.37], [0.0, 10.49, 13.37], [2.1, 8.39, 13.37], [0.0, 8.39, 15.47], [2.1, 10.49, 15.47], [2.1, 10.49, 17.56], [0.0, 10.49, 17.56], [2.1, 8.39, 17.56], [0.0, 8.39, 19.66], [2.1, 10.49, 19.66], [2.1, 10.48, 21.73], [0.0, 10.49, 21.78], [2.1, 8.38, 21.79], [4.19, 8.36, 23.79], [2.1, 10.44, 23.85], [2.1, 10.47, 25.93], [0.0, 10.63, 25.89], [2.11, 8.38, 26.21], [0.01, 12.59, 7.24], [2.09, 14.68, 7.09], [2.1, 14.68, 9.13], [4.19, 14.67, 9.15], [2.1, 12.58, 9.15], [0.0, 12.58, 11.3], [2.1, 14.68, 11.28], [2.1, 14.68, 13.37], [0.0, 14.68, 13.37], [2.1, 12.58, 13.37], [0.0, 12.58, 15.47], [2.1, 14.68, 15.47], [2.1, 14.68, 17.56], [0.0, 14.68, 17.56], [2.1, 12.58, 17.56], [0.0, 12.58, 19.66], [2.1, 14.68, 19.66], [2.1, 14.69, 21.72], [0.0, 14.66, 21.77], [2.1, 12.58, 21.82], [4.19, 12.58, 23.76], [2.1, 14.75, 23.86], [2.09, 14.74, 25.93], [4.19, 15.0, 25.9], [2.11, 12.65, 25.98], [0.01, 16.78, 7.24], [2.09, 18.87, 7.09], [2.1, 18.88, 9.13], [4.19, 18.87, 9.15], [2.1, 16.78, 9.15], [0.0, 16.78, 11.3], [2.1, 18.87, 11.28], [2.1, 18.88, 13.37], [0.0, 18.88, 13.37], [2.1, 16.78, 13.37], [0.0, 16.78, 15.47], [2.1, 18.88, 15.47], [2.1, 18.88, 17.56], [0.0, 18.88, 17.56], [2.1, 16.78, 17.56], [0.0, 16.78, 19.66], [2.1, 18.88, 19.66], [2.1, 18.87, 21.73], [0.0, 18.89, 21.78], [2.1, 16.78, 21.73], [4.19, 16.82, 23.74], [2.1, 18.69, 23.88], [2.1, 19.06, 25.95], [0.0, 18.64, 25.96], [2.1, 16.89, 26.39], [0.0, 17.75, 38.99], [2.1, 16.53, 38.33], [2.1, 13.73, 38.33], [0.0, 15.13, 37.85], [4.19, 17.76, 36.36], [2.1, 15.13, 36.37], [0.01, 15.14, 35.03], [2.1, 13.82, 34.3], [2.1, 16.45, 34.31], [0.01, 12.51, 33.57], [0.0, 15.17, 32.29], [2.1, 17.8, 32.18], [0.0, 17.66, 30.65], [2.1, 16.34, 30.23], [2.1, 13.78, 30.52], [0.0, 14.87, 29.59], [4.19, 16.87, 27.54], [2.1, 14.7, 28.48], [0.0, 12.51, 38.99], [2.1, 11.29, 38.33], [2.1, 8.49, 38.33], [0.0, 9.89, 37.85], [4.19, 12.51, 36.36], [2.1, 9.89, 36.37], [0.01, 9.89, 35.03], [2.1, 8.58, 34.3], [2.1, 11.2, 34.31], [0.01, 7.27, 33.57], [0.0, 9.79, 32.27], [2.1, 12.52, 32.42], [0.01, 12.51, 30.91], [2.1, 11.17, 30.59], [2.1, 8.64, 30.14], [0.01, 10.24, 29.6], [4.19, 12.5, 27.71], [2.1, 10.4, 28.48], [0.0, 7.27, 38.99], [2.1, 6.05, 38.33], [2.1, 3.25, 38.33], [0.0, 4.65, 37.85], [4.19, 7.27, 36.36], [2.1, 4.65, 36.37], [0.01, 4.65, 35.03], [2.1, 3.34, 34.3], [2.1, 5.96, 34.31], [0.01, 2.03, 33.57], [0.0, 4.74, 32.16], [2.1, 7.18, 32.11], [0.01, 7.24, 30.58], [2.1, 6.25, 29.33], [2.1, 3.42, 30.17], [0.0, 4.88, 29.23], [4.19, 8.19, 27.69], [2.1, 4.08, 27.94], [0.0, 2.02, 38.99], [2.1, 0.8, 38.33], [2.1, 18.98, 38.33], [0.0, 20.38, 37.85], [4.19, 2.03, 36.36], [2.1, 20.38, 36.37], [0.01, 20.38, 35.03], [2.1, 19.07, 34.3], [2.1, 0.72, 34.31], [0.01, 17.76, 33.57], [0.0, 20.27, 32.1], [2.1, 2.13, 32.27], [0.01, 2.09, 31.1], [2.1, 0.7, 30.37], [2.1, 18.88, 29.91], [0.0, 19.83, 29.12], [0.0, 1.86, 28.42], [2.1, 20.7, 28.25]], "relaxed_positions_A": [[0.01, 0.0, 7.24], [2.09, 2.09, 7.09], [2.1, 2.1, 9.13], [4.19, 2.09, 9.15], [2.1, 20.97, 9.15], [0.0, 20.97, 11.3], [2.1, 2.1, 11.28], [2.1, 2.1, 13.37], [0.0, 2.1, 13.37], [2.1, 0.0, 13.37], [0.0, 0.0, 15.47], [2.1, 2.1, 15.47], [2.1, 2.1, 17.56], [0.0, 2.1, 17.56], [2.1, 0.0, 17.56], [0.0, 0.0, 19.66], [2.1, 2.1, 19.66], [2.1, 2.12, 21.75], [0.0, 2.11, 21.77], [2.1, 20.98, 21.76], [0.0, -0.01, 23.72], [2.1, 2.28, 23.84], [2.1, 1.94, 25.91], [0.0, 1.97, 26.13], [2.1, 20.96, 25.23], [0.01, 4.2, 7.24], [2.09, 6.29, 7.09], [2.1, 6.29, 9.13], [4.19, 6.29, 9.15], [2.1, 4.19, 9.15], [0.0, 4.19, 11.3], [2.1, 6.29, 11.28], [2.1, 6.29, 13.37], [0.0, 6.29, 13.37], [2.1, 4.19, 13.37], [0.0, 4.19, 15.47], [2.1, 6.29, 15.47], [2.1, 6.29, 17.56], [0.0, 6.29, 17.56], [2.1, 4.19, 17.56], [0.0, 4.19, 19.66], [2.1, 6.29, 19.66], [2.1, 6.29, 21.77], [0.0, 6.31, 21.81], [2.1, 4.22, 21.71], [4.2, 4.17, 23.9], [2.1, 6.31, 23.91], [2.1, 6.2, 25.99], [0.0, 6.53, 26.03], [2.1, 4.17, 25.9], [0.01, 8.39, 7.24], [2.09, 10.48, 7.09], [2.1, 10.49, 9.13], [4.19, 10.48, 9.15], [2.1, 8.39, 9.15], [0.0, 8.39, 11.3], [2.1, 10.49, 11.28], [2.1, 10.49, 13.37], [0.0, 10.49, 13.37], [2.1, 8.39, 13.37], [0.0, 8.39, 15.47], [2.1, 10.49, 15.47], [2.1, 10.49, 17.56], [0.0, 10.49, 17.56], [2.1, 8.39, 17.56], [0.0, 8.39, 19.66], [2.1, 10.49, 19.66], [2.1, 10.48, 21.76], [0.0, 10.5, 21.75], [2.1, 8.39, 21.76], [4.19, 8.37, 23.84], [2.1, 10.45, 23.85], [2.1, 10.49, 25.95], [0.0, 10.81, 25.85], [2.1, 8.41, 26.1], [0.01, 12.59, 7.24], [2.09, 14.68, 7.09], [2.1, 14.68, 9.13], [4.19, 14.67, 9.15], [2.1, 12.58, 9.15], [0.0, 12.58, 11.3], [2.1, 14.68, 11.28], [2.1, 14.68, 13.37], [0.0, 14.68, 13.37], [2.1, 12.58, 13.37], [0.0, 12.58, 15.47], [2.1, 14.68, 15.47], [2.1, 14.68, 17.56], [0.0, 14.68, 17.56], [2.1, 12.58, 17.56], [0.0, 12.58, 19.66], [2.1, 14.68, 19.66], [2.1, 14.69, 21.74], [0.0, 14.68, 21.74], [2.1, 12.59, 21.79], [4.19, 12.6, 23.79], [2.1, 14.74, 23.85], [2.1, 14.78, 25.95], [4.2, 15.08, 25.84], [2.1, 12.69, 26.08], [0.01, 16.78, 7.24], [2.09, 18.87, 7.09], [2.1, 18.88, 9.13], [4.19, 18.87, 9.15], [2.1, 16.78, 9.15], [0.0, 16.78, 11.3], [2.1, 18.87, 11.28], [2.1, 18.88, 13.37], [0.0, 18.88, 13.37], [2.1, 16.78, 13.37], [0.0, 16.78, 15.47], [2.1, 18.88, 15.47], [2.1, 18.88, 17.56], [0.0, 18.88, 17.56], [2.1, 16.78, 17.56], [0.0, 16.78, 19.66], [2.1, 18.88, 19.66], [2.1, 18.87, 21.76], [0.0, 18.9, 21.74], [2.1, 16.78, 21.69], [4.2, 16.85, 23.77], [2.1, 18.68, 23.86], [2.1, 19.09, 25.99], [0.0, 18.66, 25.97], [2.1, 16.91, 26.42], [0.0, 17.73, 39.05], [2.1, 16.51, 38.38], [2.1, 13.71, 38.39], [0.0, 15.11, 37.91], [4.19, 17.73, 36.41], [2.1, 15.1, 36.43], [0.01, 15.11, 35.09], [2.1, 13.8, 34.36], [2.1, 16.42, 34.36], [0.0, 12.48, 33.63], [0.0, 15.14, 32.34], [2.1, 17.76, 32.24], [0.0, 17.63, 30.69], [2.1, 16.31, 30.29], [2.1, 13.74, 30.52], [0.0, 14.86, 29.62], [4.2, 16.87, 27.57], [2.1, 14.75, 28.5], [0.0, 12.48, 39.05], [2.1, 11.26, 38.38], [2.1, 8.46, 38.39], [0.0, 9.86, 37.91], [4.19, 12.49, 36.41], [2.1, 9.86, 36.43], [0.01, 9.86, 35.09], [2.1, 8.55, 34.36], [2.1, 11.17, 34.36], [0.0, 7.24, 33.63], [0.0, 9.81, 32.34], [2.1, 12.49, 32.44], [0.0, 12.48, 30.92], [2.1, 11.16, 30.58], [2.1, 8.58, 30.2], [0.0, 10.18, 29.64], [4.19, 12.45, 27.77], [2.1, 10.26, 28.5], [0.0, 7.24, 39.05], [2.1, 6.02, 38.38], [2.1, 3.22, 38.39], [0.0, 4.62, 37.91], [4.19, 7.24, 36.41], [2.1, 4.62, 36.43], [0.01, 4.62, 35.09], [2.1, 3.31, 34.36], [2.1, 5.93, 34.36], [0.0, 2.0, 33.63], [-0.0, 4.68, 32.24], [2.1, 7.13, 32.17], [0.0, 7.2, 30.69], [2.1, 6.19, 29.42], [2.1, 3.35, 30.19], [0.0, 4.8, 29.33], [4.19, 8.02, 27.86], [2.1, 4.08, 27.97], [0.0, 2.0, 39.05], [2.1, 0.78, 38.38], [2.1, 18.95, 38.39], [0.0, 20.35, 37.91], [4.19, 2.0, 36.41], [2.1, 20.35, 36.43], [0.01, 20.35, 35.09], [2.1, 19.04, 34.36], [2.1, 0.69, 34.36], [0.0, 17.73, 33.63], [0.0, 20.26, 32.22], [2.1, 2.1, 32.32], [0.0, 2.05, 31.13], [2.1, 0.66, 30.41], [2.1, 18.82, 29.99], [0.0, 19.9, 29.33], [0.0, 1.81, 28.46], [2.1, 20.6, 28.29]], "largest_force_eV_per_A": 0.044}, "notes_on_the_results": {"warnings": ["The slab of BaZrO₃ carries a field, by which its levels are put 0.18 eV lower at the interface than in its middle. The values are less sure for that."]}, "run_times": ["structure search with the learned potential PET-MAD and D3 (197 atoms): 349 s on 16 vCPUs (Intel Xeon).", "r²SCAN+rVV10 potentials and edges of a bulk crystal in our DFT code (5 atoms): 5 s on 16 vCPUs (AMD EPYC).", "HSE06 band edges of a bulk crystal in our DFT code (5 atoms): 5 s on 16 vCPUs (AMD EPYC).", "r²SCAN+rVV10 relaxation of a slab in our DFT code (197 atoms): 15,160 s on 16 vCPUs (AMD EPYC).", "r²SCAN+rVV10 single point of a slab in our DFT code (197 atoms): 3,175 s on 60 vCPUs (Intel Xeon).", "r²SCAN+rVV10 relaxation of a slab in our DFT code, 6 runs (72 to 197 atoms): 77 to 3,252 s each on 16 vCPUs (AMD EPYC, Intel Xeon).", "r²SCAN+rVV10 single point of a slab in our DFT code, 4 runs (72 to 125 atoms): 84 to 125 s each on 16 vCPUs (AMD EPYC).", "r²SCAN+rVV10 single point of a slab in our DFT code, 2 runs (197 atoms): 621 to 1,057 s each on 60 vCPUs (Intel Xeon)."]}